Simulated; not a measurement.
{"property": "nucleation of a metal on a surface: a small cluster, flat against heaped", "metal": "Cu", "atoms": 5, "substrate": "bare β-Si₃N₄(0001)", "series": ["Cu clusters on bare β-Si₃N₄(0001), by the number of atoms", "Clusters of 5 atoms on bare β-Si₃N₄(0001), by the metal", "Clusters of 5 Cu atoms, by the substrate"], "slab": "The slab was cut from the bulk crystal, with five atomic planes. Its lowest layers are held at the bulk's places, and their cut bonds are capped with H. Its top was annealed with the learned potential PET-MAD-S 1.6, and r²SCAN+rVV10 then chose among several forms. Its cell has 123 atoms. This is the cleaved face, whose threefold Si and twofold N atoms have states in the gap. The crystal's own narrow channels run straight through the slab, to its held back. So a structure in which the slab's atoms have moved far can count some of that gain as binding.", "method": "Plane-wave PAW DFT, with a dipole correction, a 2×2 k-mesh and 0.03 eV of Gaussian smearing, from which the energies are extrapolated to none. r²SCAN+rVV10 (cutoff 510 eV) chose the structures. PBEsol (510 eV) and rev-vdW-DF2 (510 eV) relaxed those again wherever they give a value, with no wider search. All are on r²SCAN+rVV10's lattice. In the DFT code each final energy had a search for lower electronic states with collinear spins, which doesn't try every magnetic order. There is no spin–orbit, zero-point or thermal term, and no vibrations were calculated. The free atom is in each method's lowest state, which needn't be the real atom's.", "search": "The learned potentials PET-MAD-S v1.6.0 and PET-OMat-S v1.0.0 (with D3) and a third one relaxed 490 random, grown and altered starts, and any that split or came within 4.3 Å of its periodic image was dropped. r²SCAN+rVV10 at 450 eV on a 1×1 k-mesh shifted off Γ began to relax 20 of their low structures, and went on with 3, of which 3 had the full settings. A potential also chose some of the relaxations' steps, but every structure here ends on DFT's own forces (at most 0.06 eV/Å, or 0.08 in the other relaxed methods).", "definitions": "A cluster is heaped if an atom sits on top of others, or stands over 1.2 Å above one and clearly further from the slab, so an upright one counts. Any other is called flat, and can be tilted, puckered or even three-dimensional. Either may be a saddle. One under which a bond of the slab has parted counts apart, as reacted. Reactions, alloying and defects weren't searched for. But for their difference, the energies are of the lower of flat and heaped, and a positive binding is a gain.", "known_errors": "This method missed our own marks against measurements. In r²SCAN+rVV10, dimers' binding on metals had a median error of 47% (0.09 eV; always guessing the measured median gives 34%), too strong in 6 of 14, with the right sign in 10 of 11 changes over 0.1 eV. Lone atoms' binding, nearly all on metals, had a median error of 26% (0.53 eV; always guessing the measured median gives 15%), too strong in 21 of 26, with the right sign in 48 of 62 changes over 0.1 eV. Whether the flat cluster of six is the lower gave the observed wetting in 50 of 59 pairs, and wrongly said 'wets' in 9 and 'does not wet' in 0, while guessing that metals alone are wetted gets 50. No nitride, silica or passivated face was among these. A search of twice the effort from another seed, on 25 random pairs of this sort, ended over 0.1 eV lower for 8 of 129 structures and as much higher for 1 (by at most 1.2 eV, or 11% of that one's binding against free atoms). It found 6 forms that the first hadn't, and missed 3. With a denser mesh (and a metal one layer thicker) or a wider sheet, the binding per atom of 12 clusters of four against free atoms moved by at most 0.09 eV (2%). Heaped less flat moved by at most 0.11 eV (10% of its mean size), but for one case whose new search missed the lowest heap, by 2.0 eV.", "doubts": ["Some of these results are doubtful; see the notes after them."], "energies_eV": {"heaped less flat, for the whole cluster (positive if flat is lower)": {"r²SCAN+rVV10": 0.44, "PBEsol": 0.42, "rev-vdW-DF2": 0.28}, "binding per atom, against lone adatoms": {"r²SCAN+rVV10": 0.2, "PBEsol": 0.24, "rev-vdW-DF2": 0.3}, "binding of the last atom, against a lone adatom": {"r²SCAN+rVV10": 0.28, "PBEsol": 0.4, "rev-vdW-DF2": 0.42}, "energy per atom over the bulk metal": {"r²SCAN+rVV10": 0.26, "PBEsol": 0.23, "rev-vdW-DF2": 0.18}, "binding per atom, against free atoms": {"r²SCAN+rVV10": 3.87, "PBEsol": 3.85, "rev-vdW-DF2": 3.42}, "binding against two clusters, of 3 and 2 atoms": {"r²SCAN+rVV10": 0.64, "PBEsol": 0.71, "rev-vdW-DF2": 0.6}}, "agreement_on_the_sign": {"heaped less flat, for the whole cluster (positive if flat is lower)": "all 3 methods agree", "binding per atom, against lone adatoms": "all 3 methods agree"}, "structures_in_r²SCAN+rVV10": {"surface_cell_ang": [[13.16, 0.0], [-6.58, 11.4]], "flat": {"shape": "planar", "raised_atoms": 0, "distances_between_neighbours_ang": [2.34, 2.35, 2.39, 2.43, 2.49], "each_atom's_nearest_in_the_slab_ang": ["N 1.91", "N 1.95", "N 1.94", "N 1.93", "N 1.95"], "heights_over_the_clean_slab's_highest_atom_but_H_ang": [0.98, 0.76, 0.96, 1.04, 0.82], "largest_move_of_a_slab_atom_but_H_ang": 0.42, "bader_charge_e": 1.21, "atoms'_Hirshfeld_moments_muB": [0.2, 0.0, 0.2, 0.3, 0.0], "moment_of_the_cell_muB": 1.0, "highest_filled_and_lowest_empty_level_on_the_mesh_from_the_vacuum_eV": [-5.02, -4.57], "binding_within_the_cluster_lifted_off_and_frozen_eV": 7.56, "binding_of_that_frozen_cluster_to_the_slab_eV": 11.81, "distance_to_its_periodic_image_ang": 7.1, "atoms_from_its_middle_ang": ["Cu -1.37 1.63 0.07", "Cu -1.14 -3.10 -0.15", "Cu -1.21 -0.76 0.05", "Cu 0.86 0.51 0.13", "Cu 2.86 1.72 -0.09"], "nearest_slab_atoms_ang": ["N -0.69 2.92 -1.16", "N 1.70 -0.63 -1.18", "N -2.64 -1.07 -1.23", "N 4.12 2.81 -1.10", "N -0.74 -4.75 -1.11", "Si -3.04 0.56 -1.09", "Si 0.58 -1.88 -1.09", "Si 0.95 2.56 -1.09", "Si 3.32 4.22 -1.37", "N -0.30 -1.98 -2.63", "N 1.48 1.83 -2.62", "Si 0.88 -4.78 -1.37", "N 1.69 4.24 -0.92", "Si -2.04 -1.82 -2.62", "N -2.71 -3.42 -2.60", "Si -1.67 2.87 -2.57", "N 1.69 -3.35 -0.91", "N 3.90 0.43 -2.55", "N -2.69 1.44 -2.59", "Si 2.18 0.23 -2.58", "Si -1.68 -4.78 -2.57", "Si 4.61 2.00 -2.55"]}, "heaped": {"shape": "three-dimensional", "raised_atoms": 1, "distances_between_neighbours_ang": [2.33, 2.36, 2.36, 2.37, 2.41, 2.46, 2.53], "each_atom's_nearest_in_the_slab_ang": ["N 1.89", "N 1.90", "N 3.99", "N 1.91", "N 1.96"], "heights_over_the_clean_slab's_highest_atom_but_H_ang": [1.05, 1.01, 2.91, 1.06, 0.8], "largest_move_of_a_slab_atom_but_H_ang": 0.4, "bader_charge_e": 0.98, "atoms'_Hirshfeld_moments_muB": [0.2, 0.1, 0.1, 0.1, 0.0], "moment_of_the_cell_muB": 1.0, "highest_filled_and_lowest_empty_level_on_the_mesh_from_the_vacuum_eV": [-4.93, -4.46], "binding_within_the_cluster_lifted_off_and_frozen_eV": 8.16, "binding_of_that_frozen_cluster_to_the_slab_eV": 10.77, "distance_to_its_periodic_image_ang": 9.0, "atoms_from_its_middle_ang": ["Cu -0.07 -1.75 -0.32", "Cu 1.96 -0.36 -0.36", "Cu 0.55 -0.44 1.55", "Cu -0.16 0.77 -0.30", "Cu -2.28 1.79 -0.57"], "nearest_slab_atoms_ang": ["N -1.45 -1.85 -1.61", "N 2.76 -1.51 -1.64", "N 0.26 2.02 -1.68", "N -3.88 2.31 -1.56", "Si -2.06 -0.27 -1.56", "Si 1.91 1.65 -1.58", "Si 1.63 -2.75 -1.60", "N -1.72 0.55 -3.09", "Si -4.71 0.92 -1.83", "N -3.88 -0.50 -1.38", "N -1.74 3.35 -3.02", "Si -0.71 1.96 -3.07", "Si 3.20 -0.66 -3.05", "Si -1.04 -2.71 -3.02", "Si -3.45 3.16 -3.01", "N 2.47 0.92 -3.07", "N 0.70 -2.90 -3.07"]}}, "lone_adatom": {"binding_against_the_free_atom_eV": {"r²SCAN+rVV10": 3.68, "PBEsol": 3.6, "rev-vdW-DF2": 3.12}, "in_r²SCAN+rVV10": {"each_atom's_nearest_in_the_slab_ang": ["N 1.97, N 2.01"], "heights_over_the_clean_slab's_highest_atom_but_H_ang": [0.05], "largest_move_of_a_slab_atom_but_H_ang": 0.39, "bader_charge_e": 0.6, "atoms'_Hirshfeld_moments_muB": [0.0], "moment_of_the_cell_muB": 1.0, "highest_filled_and_lowest_empty_level_on_the_mesh_from_the_vacuum_eV": [-5.14, -3.83]}}, "free_atom's_unpaired_electrons": {"r²SCAN+rVV10": 1.0, "PBEsol": 1.0, "rev-vdW-DF2": 1.0, "HSE06+D3(BJ)": 1.0}, "bulk_metal_cohesive_energy_eV": {"r²SCAN+rVV10": 4.14, "PBEsol": 4.08, "rev-vdW-DF2": 3.6}, "clean_slab_in_r²SCAN+rVV10": {"band_edges_from_the_vacuum_on_a_3x3_mesh_through_Gamma_eV": [-6.19, -3.34]}, "other_runs": "Those of the lone adatom, the clean slab and the other references are in this pair's record of two atoms, and each smaller cluster's in its own.", "notes_on_the_results": {"doubts": ["The program questioned the state or energy of the heaped cluster of 4 in HSE06+D3(BJ) (unconfirmed_state), the flat cluster in PBEsol (unconfirmed_state) and the flat cluster in rev-vdW-DF2 (unconfirmed_state)."]}, "run_times": ["relaxations with a learned potential, and not DFT, 5 runs (128 atoms): 1 to 27 s each on one shared H100.", "search for a cluster's structures on the learned potential PET-MAD-S v1.6.0 (128 atoms): 1,309 s on 8 vCPUs (AMD EPYC).", "search for a cluster's structures on the learned potential PET-OMat-S v1.0.0 (128 atoms): 873 s on 8 vCPUs (AMD EPYC).", "r²SCAN+rVV10 points of a first look at a cluster, in the DFT code, 11 runs (128 atoms): 80 to 278 s each on 8 vCPUs (AMD EPYC, Intel Xeon).", "r²SCAN+rVV10 points of a first look at a cluster (first steps chosen on PET-MAD-S v1.6.0, corrected to them), in the DFT code, 3 runs (128 atoms): 91 to 217 s each on 8 vCPUs (AMD EPYC, Intel Xeon).", "r²SCAN+rVV10 points of a first look at a cluster (first steps chosen on PET-OMat-S v1.0.0, corrected to them), in the DFT code, 6 runs (128 atoms): 98 to 233 s each on 8 vCPUs (AMD EPYC, Intel Xeon).", "r²SCAN+rVV10 points that relax a cluster (first steps chosen on PET-OMat-S v1.0.0, corrected to them), in the DFT code (128 atoms): 136 s on 8 vCPUs (Intel Xeon).", "r²SCAN+rVV10 points that relax a cluster, in the DFT code, 2 runs (128 atoms): 311 to 390 s each on 8 vCPUs (Intel Xeon).", "r²SCAN+rVV10 points that relax a cluster, with the search for lower states (first steps chosen on PET-OMat-S v1.0.0, corrected to them), in the DFT code (128 atoms): 393 s on 16 vCPUs (AMD EPYC).", "r²SCAN+rVV10 points that relax a cluster, with the search for lower states, in the DFT code, 2 runs (128 atoms): 348 to 692 s each on 16 vCPUs (AMD EPYC, Intel Xeon).", "PBEsol points that relax a cluster, with the search for lower states (first steps chosen on PET-OMat-S v1.0.0, corrected to them), in the DFT code (128 atoms): 269 s on 16 vCPUs (AMD EPYC).", "rev-vdW-DF2 points that relax a cluster, with the search for lower states (first steps chosen on PET-OMat-S v1.0.0, corrected to them), in the DFT code (128 atoms): 519 s on 16 vCPUs (Intel Xeon).", "r²SCAN+rVV10 single points of a cluster lifted off its slab, with the search for lower states, in the DFT code, 2 runs (5 atoms): 96 to 154 s each on 8 vCPUs (AMD EPYC, Intel Xeon).", "PBEsol points that relax a cluster, with the search for lower states, in the DFT code (128 atoms): 254 s on 16 vCPUs (AMD EPYC).", "rev-vdW-DF2 points that relax a cluster, with the search for lower states, in the DFT code (128 atoms): 613 s on 16 vCPUs (Intel Xeon)."]}